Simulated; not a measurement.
{"formula": "Tl3SbBr6", "space_group": "P4_2/m", "property": "a calculation that gave no result", "of": {"calculation": "the study of a defect", "settings": {"put": "vacancy", "on": "Sb", "light": true}}, "method": {"name": "the study of a defect, for the crystal as relaxed in r²SCAN+rVV10", "program": "VASP 6.6.1"}, "notes": ["The remaining notes are on the crystal's structure and ground state.", "Without spin–orbit coupling, the gap in r²SCAN+rVV10 of a halide of Tl or Pb is typically about 10% too narrow.", "With spin–orbit coupling a gap in r²SCAN+rVV10 is usually too narrow, so it needn't be nearer the real one than the gap without."], "caution": "The crystal's structure or ground state is in some doubt; see the notes after the results.", "structure": {"cell": {"a": 9.213, "c": 7.619}, "sites": [["Tl", "2a", 0, 0, 0], ["Tl", "4j", 0.4121, 0.2313, 0], ["Sb", "2c", 0, 0.5, 0], ["Br", "4j", 0.2973, 0.5664, 0], ["Br", "8k", 0.0659, 0.2943, 0.2569]], "relaxed_in": "r²SCAN+rVV10", "starting_structure": "a guess, made by putting other elements into another crystal's structure, and relaxing or resizing it with learned potentials"}, "ground_state": {"method": "r²SCAN+rVV10", "program": "our DFT code", "energy_above_hull_meV_per_atom": 1, "magnetic_order": "none"}, "notes_on_the_results": {"notes": ["The perfect supercell didn't settle.", "The remaining notes are on the crystal's structure and ground state.", "Learned potentials relaxed some other structures of this formula and put them higher, and DFT didn't calculate them, so one may still be lower."]}, "run_times": {"this_calculation": ["Our DFT code, r²SCAN single point (20 atoms, 3×3×3 k-mesh): 11 s on 4 vCPUs (Intel Xeon).", "Our DFT code, r²SCAN single point (20 atoms, 72 k-points): 8 s on 16 vCPUs (Intel Xeon).", "Our DFT code, r²SCAN single point with band energies, 3 runs (20 atoms, 3×3×3 k-mesh): from 11 s (bands at 35 k-points) to 33 s (bands at 31 k-points) on 16 vCPUs (Intel Xeon), summing to 63 s.", "Our DFT code, r²SCAN single point with band energies (20 atoms, 36 k-points, bands at 4 k-points): 23 s on 4 vCPUs (Intel Xeon).", "Our DFT code, HSE06 single point with band energies (20 atoms, 3×3×3 k-mesh, bands at 6 k-points): 6.9 min on 32 vCPUs (Intel Xeon).", "Our DFT code, r²SCAN DFPT Γ-point phonons, permittivity and Born charges with their ground state (20 atoms, 24 k-points, 288-point k-mesh for the field's response in a reduced basis): 11 min on 16 vCPUs (AMD EPYC).", "pydefect, finite-size charge corrections, 2 runs: 2 s each on 4 vCPUs (Intel Xeon)."]}}